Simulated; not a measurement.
{"series": "Thermal ALD on CoSi₂(111) from CoH(PF3)4", "what_changes": "the co-reactant", "about": "These values are gathered from the members' own records, and the series may have further members that aren't given here. A pair of members is compared in the methods that have both. The methods disagree on it if two put it in opposite orders, each by more than any stated margin, and it's otherwise too close to tell if one is within that margin. Signs are counted likewise. A percentage is null where the mean size is within the margin. Agreement between methods doesn't show that they're right.", "quantities": [{"quantity": "the lowest temperature at which the film grows, limited or not, in K", "methods_and_checks": ["Our own mean-field simulations of thermal ALD on one face of the film, every 25 °C from 50 to 650 °C, with rate constants from plane-wave DFT: rev-vdW-DF2's structures and vibrations, and each functional's single points. Doses are 10 Pa of the precursor for 2 s and 100 Pa of each co-reactant for 10 s. optB88-vdW is close kin to rev-vdW-DF2, and RPBE has no dispersion, which can give a molecule a false barrier to landing. The model has only the film's own surface and buries free carbon only where a quantity says so, so it can miss the decomposition that ends a real window. It assumes that by-products never return, so that an uphill cycle can run, that a dose of Si or B limits itself, and that just one layer of a compound film can react in a cycle, and mixes freely. It also assumes that H and a co-reactant's own species don't crowd the precursor's, though in DFT's layers they do. Many windows rest on that, so a note gives rev-vdW-DF2's value with shared crowding where it differs. Each cycle has its own list of steps, whose choice can change a carbon-bearing precursor's growth hundreds of times, and decide whether there is any. A full layer can jam, since a step's products need their whole size in it, which can give a false lack of growth. Growth can be very sensitive to those sizes: making one residue 7% smaller cut one cycle's a hundredfold, and giving fragments that differ only in H their own sizes, in place of one, moved some onsets by over 200 K, in several functionals alike. Growth counts as the film's where it's near its composition, the precursor doesn't go on depositing with its residues, and no one foreign solid stays favoured, with over one atom a nm² of its foreign elements on the face, through all the doses (in unlimited growth, the precursor's) of the last cycle, or of most of the last ones where they swing. One usually is after some dose, so a real film may be impure. Growth doesn't count as self-limited where a longer dose of the precursor, or of a co-reactant with Al or Zn, was found to raise the deposit steeply, to several layers. All four functionals put every checked deposition from a halide, a carbonyl or RuO4 too far uphill, by about half of its enthalpy's mean size, so a lack of growth, or etching, may be false even where they agree. This model missed our pass mark against published processes (70% of each outcome right, and temperatures within 50 K, better than guessing their median and 75% in order). So did an earlier version, whose cases guided its changes. It ran at its own doses, on flat faces, and is fitted to no case, but wasn't built blind to any. Growth counted, self-limited or not, at any temperature that the paper tried, unless one foreign solid stayed favoured. The figures are rev-vdW-DF2's. Its new cases are too few for a pass. Of 6 processes that grew the metal, it grew it in 3, but all of those are just old cases with one more dose. In 6 that grew an oxide or a nitride, it grew no metal, but nothing else either. For 7 precursors, its temperatures of decomposition were a mean 219 K from the published ones (42% of the absolute temperature; +162 K with its sign), or 120 K (23%; +40 K) if their carbon can become graphite, against 85 K for guessing their median. Many of the published ones are only upper bounds, and one is disputed. On the old cases, which are no test of the changes, it grew the metal in 19 of the 24 that did (RPBE in 4, and rev-vdW-DF2 in 2 if every adsorbate crowds every other), and wrongly in 3 of the 11 that didn't. It was off by 78 K (16%; +58 K) in 18 lowest reported temperatures of growth, against 47 K for guessing, and by 267 K (50%; +255 K) in 8 of decomposition, or 126 K (24%; +37 K) with graphite, against 86 K. Temperatures outside 50 to 650 °C count as those ends, and without graphite 9 of the 15 precursors didn't decompose below 650 °C. Most of the processes that grew the metal burn the ligands of Ru, Rh or Ir, and none confirms the model's growth from a chloride, or of a silicide or an aluminide. The model also missed our pass mark on published processes for Co, Cu, Ni, Pt, W and four nitrides, with no silicide or aluminide among them. They were listed beforehand, but the model was then changed after runs on closely related cycles, and a few weren't calculated. In rev-vdW-DF2 it grew the metal in 13 of 15 that did (7 if every adsorbate crowds every other, and 4 in RPBE), though two of those were only a Cu precursor's own decomposition. The count stayed at 13 until more of nitrogen's steps were added, which made it 14, but that came after these results had been seen, so the gain is no test. It grew the metal in just 2 of 12 more that had been set aside as poorer tests. It grew a conducting nitride in 2 of 10 that did, and only from 450 °C. Of 28 that gave an oxide, another nitride or nothing, it wrongly grew the conductor in 11 (4 with that crowding), and nothing in 14. With O₂ or O₃ as the only co-reactant, all 12 processes of Co, Cu, Ni and W really gave oxides, but it gave the metal in 7. It was off by a mean 122 K (23% of the absolute temperature; +89 K with its sign) in 11 lowest reported temperatures of growth, most of all on the nitrides, against 79 K for guessing their median. In 11 temperatures of decomposition, many only bounds and none on Cu or Ni, it was off by 264 K (51%; +264 K), or 135 K (26%; +84 K) with graphite, against 66 K. Those figures count as 650 °C the 2 that didn't grow below that, and the 7 that didn't decompose (1 with graphite)."], "members": [{"member": "Si2Cl6 and then H2", "note": "None up to 923 K in rev-vdW-DF2, r²SCAN+rVV10, optB88-vdW and RPBE. Any metal from the precursor by itself grows at this compound face's rates, though it would soon cover the face, so such growth may be false. Growth counts as self-limited at 425 to 600 °C in optB88-vdW, though it's unlimited at a lower temperature. Only thresholds tell the two apart, so it may still rise in step with the dose."}, {"member": "Si2H6", "note": "None up to 923 K in r²SCAN+rVV10 and RPBE. With shared crowding, none. Any metal from the precursor by itself grows at this compound face's rates, though it would soon cover the face, so such growth may be false. Growth counts as self-limited at 425 to 600 °C in optB88-vdW, though it's unlimited at a lower temperature. Only thresholds tell the two apart, so it may still rise in step with the dose.", "rev-vdW-DF2": 798.0, "optB88-vdW": 573.0}, {"member": "Si3H8", "note": "None up to 923 K in r²SCAN+rVV10 and RPBE. With shared crowding, none. Any metal from the precursor by itself grows at this compound face's rates, though it would soon cover the face, so such growth may be false. Growth counts as self-limited at 425 to 600 °C in optB88-vdW, though it's unlimited at a lower temperature. Only thresholds tell the two apart, so it may still rise in step with the dose.", "rev-vdW-DF2": 798.0, "optB88-vdW": 573.0}, {"member": "SiCl4 and then H2", "note": "None up to 923 K in rev-vdW-DF2, r²SCAN+rVV10, optB88-vdW and RPBE. Any metal from the precursor by itself grows at this compound face's rates, though it would soon cover the face, so such growth may be false. Growth counts as self-limited at 425 to 600 °C in optB88-vdW, though it's unlimited at a lower temperature. Only thresholds tell the two apart, so it may still rise in step with the dose."}, {"member": "SiH2Cl2", "note": "None up to 923 K in r²SCAN+rVV10 and RPBE. With shared crowding, none. Any metal from the precursor by itself grows at this compound face's rates, though it would soon cover the face, so such growth may be false. Growth counts as self-limited at 425 to 600 °C in optB88-vdW, though it's unlimited at a lower temperature. Only thresholds tell the two apart, so it may still rise in step with the dose.", "rev-vdW-DF2": 798.0, "optB88-vdW": 573.0}, {"member": "SiH2I2", "note": "None up to 923 K in r²SCAN+rVV10 and RPBE. With shared crowding, none. Any metal from the precursor by itself grows at this compound face's rates, though it would soon cover the face, so such growth may be false. Growth counts as self-limited at 425 to 600 °C in optB88-vdW, though it's unlimited at a lower temperature. Only thresholds tell the two apart, so it may still rise in step with the dose.", "rev-vdW-DF2": 798.0, "optB88-vdW": 573.0}, {"member": "SiH3CH3", "note": "None up to 923 K in r²SCAN+rVV10 and RPBE. With shared crowding, none. Any metal from the precursor by itself grows at this compound face's rates, though it would soon cover the face, so such growth may be false. Growth counts as self-limited at 425 to 600 °C in optB88-vdW, though it's unlimited at a lower temperature. Only thresholds tell the two apart, so it may still rise in step with the dose.", "rev-vdW-DF2": 798.0, "optB88-vdW": 573.0}, {"member": "SiH3Cl", "note": "None up to 923 K in r²SCAN+rVV10 and RPBE. With shared crowding, none. Any metal from the precursor by itself grows at this compound face's rates, though it would soon cover the face, so such growth may be false. Growth counts as self-limited at 425 to 600 °C in optB88-vdW, though it's unlimited at a lower temperature. Only thresholds tell the two apart, so it may still rise in step with the dose.", "rev-vdW-DF2": 798.0, "optB88-vdW": 573.0}, {"member": "SiH3N(CH3)2", "note": "None up to 923 K in r²SCAN+rVV10 and RPBE. With shared crowding, none. The cycles already deposit from 573 K in optB88-vdW (solid C), and only the favouring of that solid keeps this from counting. How much of it would form wasn't calculated. Any metal from the precursor by itself grows at this compound face's rates, though it would soon cover the face, so such growth may be false. Growth counts as self-limited at 425 to 600 °C in optB88-vdW, though it's unlimited at a lower temperature. Only thresholds tell the two apart, so it may still rise in step with the dose.", "rev-vdW-DF2": 798.0, "optB88-vdW": 598.0}, {"member": "SiH4", "note": "None up to 923 K in r²SCAN+rVV10 and RPBE. With shared crowding, none. Any metal from the precursor by itself grows at this compound face's rates, though it would soon cover the face, so such growth may be false. Growth counts as self-limited at 425 to 600 °C in optB88-vdW, though it's unlimited at a lower temperature. Only thresholds tell the two apart, so it may still rise in step with the dose.", "rev-vdW-DF2": 798.0, "optB88-vdW": 573.0}, {"member": "SiH4 and then H2", "note": "None up to 923 K in r²SCAN+rVV10 and RPBE. With shared crowding, none. Any metal from the precursor by itself grows at this compound face's rates, though it would soon cover the face, so such growth may be false. Growth counts as self-limited at 425 to 625 °C in optB88-vdW, though it's unlimited at a lower temperature. Only thresholds tell the two apart, so it may still rise in step with the dose.", "rev-vdW-DF2": 798.0, "optB88-vdW": 573.0}, {"member": "SiHCl3 and then H2", "note": "None up to 923 K in rev-vdW-DF2, r²SCAN+rVV10 and RPBE. Any metal from the precursor by itself grows at this compound face's rates, though it would soon cover the face, so such growth may be false. Growth counts as self-limited at 425 to 575 °C in optB88-vdW, though it's unlimited at a lower temperature. Only thresholds tell the two apart, so it may still rise in step with the dose.", "optB88-vdW": 573.0}], "agreement": {"margin": 25.0, "rev-vdW-DF2 against optB88-vdW": {"on_each_member's_sign": {"agree": 9, "disagree": 0}, "on_each_pair's_order": {"agree": 0, "disagree": 0, "too_close_to_tell": 36}, "mean_difference": 222.0, "mean_absolute_difference_as_percent_of_the_mean_size": 38.6, "mean_absolute_difference_in_changes_between_members_as_percent_of_their_mean_size": null}}}, {"quantity": "the width of the film's window of self-limited growth up to 400 °C, in K (25 for each temperature in it)", "methods_and_checks": ["Our own mean-field simulations of thermal ALD on one face of the film, every 25 °C from 50 to 650 °C, with rate constants from plane-wave DFT: rev-vdW-DF2's structures and vibrations, and each functional's single points. Doses are 10 Pa of the precursor for 2 s and 100 Pa of each co-reactant for 10 s. optB88-vdW is close kin to rev-vdW-DF2, and RPBE has no dispersion, which can give a molecule a false barrier to landing. The model has only the film's own surface and buries free carbon only where a quantity says so, so it can miss the decomposition that ends a real window. It assumes that by-products never return, so that an uphill cycle can run, that a dose of Si or B limits itself, and that just one layer of a compound film can react in a cycle, and mixes freely. It also assumes that H and a co-reactant's own species don't crowd the precursor's, though in DFT's layers they do. Many windows rest on that, so a note gives rev-vdW-DF2's value with shared crowding where it differs. Each cycle has its own list of steps, whose choice can change a carbon-bearing precursor's growth hundreds of times, and decide whether there is any. A full layer can jam, since a step's products need their whole size in it, which can give a false lack of growth. Growth can be very sensitive to those sizes: making one residue 7% smaller cut one cycle's a hundredfold, and giving fragments that differ only in H their own sizes, in place of one, moved some onsets by over 200 K, in several functionals alike. Growth counts as the film's where it's near its composition, the precursor doesn't go on depositing with its residues, and no one foreign solid stays favoured, with over one atom a nm² of its foreign elements on the face, through all the doses (in unlimited growth, the precursor's) of the last cycle, or of most of the last ones where they swing. One usually is after some dose, so a real film may be impure. Growth doesn't count as self-limited where a longer dose of the precursor, or of a co-reactant with Al or Zn, was found to raise the deposit steeply, to several layers. All four functionals put every checked deposition from a halide, a carbonyl or RuO4 too far uphill, by about half of its enthalpy's mean size, so a lack of growth, or etching, may be false even where they agree. This model missed our pass mark against published processes (70% of each outcome right, and temperatures within 50 K, better than guessing their median and 75% in order). So did an earlier version, whose cases guided its changes. It ran at its own doses, on flat faces, and is fitted to no case, but wasn't built blind to any. Growth counted, self-limited or not, at any temperature that the paper tried, unless one foreign solid stayed favoured. The figures are rev-vdW-DF2's. Its new cases are too few for a pass. Of 6 processes that grew the metal, it grew it in 3, but all of those are just old cases with one more dose. In 6 that grew an oxide or a nitride, it grew no metal, but nothing else either. For 7 precursors, its temperatures of decomposition were a mean 219 K from the published ones (42% of the absolute temperature; +162 K with its sign), or 120 K (23%; +40 K) if their carbon can become graphite, against 85 K for guessing their median. Many of the published ones are only upper bounds, and one is disputed. On the old cases, which are no test of the changes, it grew the metal in 19 of the 24 that did (RPBE in 4, and rev-vdW-DF2 in 2 if every adsorbate crowds every other), and wrongly in 3 of the 11 that didn't. It was off by 78 K (16%; +58 K) in 18 lowest reported temperatures of growth, against 47 K for guessing, and by 267 K (50%; +255 K) in 8 of decomposition, or 126 K (24%; +37 K) with graphite, against 86 K. Temperatures outside 50 to 650 °C count as those ends, and without graphite 9 of the 15 precursors didn't decompose below 650 °C. Most of the processes that grew the metal burn the ligands of Ru, Rh or Ir, and none confirms the model's growth from a chloride, or of a silicide or an aluminide. The model also missed our pass mark on published processes for Co, Cu, Ni, Pt, W and four nitrides, with no silicide or aluminide among them. They were listed beforehand, but the model was then changed after runs on closely related cycles, and a few weren't calculated. In rev-vdW-DF2 it grew the metal in 13 of 15 that did (7 if every adsorbate crowds every other, and 4 in RPBE), though two of those were only a Cu precursor's own decomposition. The count stayed at 13 until more of nitrogen's steps were added, which made it 14, but that came after these results had been seen, so the gain is no test. It grew the metal in just 2 of 12 more that had been set aside as poorer tests. It grew a conducting nitride in 2 of 10 that did, and only from 450 °C. Of 28 that gave an oxide, another nitride or nothing, it wrongly grew the conductor in 11 (4 with that crowding), and nothing in 14. With O₂ or O₃ as the only co-reactant, all 12 processes of Co, Cu, Ni and W really gave oxides, but it gave the metal in 7. It was off by a mean 122 K (23% of the absolute temperature; +89 K with its sign) in 11 lowest reported temperatures of growth, most of all on the nitrides, against 79 K for guessing their median. In 11 temperatures of decomposition, many only bounds and none on Cu or Ni, it was off by 264 K (51%; +264 K), or 135 K (26%; +84 K) with graphite, against 66 K. Those figures count as 650 °C the 2 that didn't grow below that, and the 7 that didn't decompose (1 with graphite)."], "members": [{"member": "Si2Cl6 and then H2", "note": "Any metal from the precursor by itself grows at this compound face's rates, though it would soon cover the face, so such growth may be false. Growth counts as self-limited at 425 to 600 °C in optB88-vdW, though it's unlimited at a lower temperature. Only thresholds tell the two apart, so it may still rise in step with the dose.", "rev-vdW-DF2": 0.0, "r²SCAN+rVV10": 0.0, "optB88-vdW": 0.0, "RPBE": 0.0}, {"member": "Si2H6", "note": "Any metal from the precursor by itself grows at this compound face's rates, though it would soon cover the face, so such growth may be false. Growth counts as self-limited at 425 to 600 °C in optB88-vdW, though it's unlimited at a lower temperature. Only thresholds tell the two apart, so it may still rise in step with the dose.", "rev-vdW-DF2": 0.0, "r²SCAN+rVV10": 0.0, "optB88-vdW": 0.0, "RPBE": 0.0}, {"member": "Si3H8", "note": "Any metal from the precursor by itself grows at this compound face's rates, though it would soon cover the face, so such growth may be false. Growth counts as self-limited at 425 to 600 °C in optB88-vdW, though it's unlimited at a lower temperature. Only thresholds tell the two apart, so it may still rise in step with the dose.", "rev-vdW-DF2": 0.0, "r²SCAN+rVV10": 0.0, "optB88-vdW": 0.0, "RPBE": 0.0}, {"member": "SiCl4 and then H2", "note": "Any metal from the precursor by itself grows at this compound face's rates, though it would soon cover the face, so such growth may be false. Growth counts as self-limited at 425 to 600 °C in optB88-vdW, though it's unlimited at a lower temperature. Only thresholds tell the two apart, so it may still rise in step with the dose.", "rev-vdW-DF2": 0.0, "r²SCAN+rVV10": 0.0, "optB88-vdW": 0.0, "RPBE": 0.0}, {"member": "SiH2Cl2", "note": "Any metal from the precursor by itself grows at this compound face's rates, though it would soon cover the face, so such growth may be false. Growth counts as self-limited at 425 to 600 °C in optB88-vdW, though it's unlimited at a lower temperature. Only thresholds tell the two apart, so it may still rise in step with the dose.", "rev-vdW-DF2": 0.0, "r²SCAN+rVV10": 0.0, "optB88-vdW": 0.0, "RPBE": 0.0}, {"member": "SiH2I2", "note": "Any metal from the precursor by itself grows at this compound face's rates, though it would soon cover the face, so such growth may be false. Growth counts as self-limited at 425 to 600 °C in optB88-vdW, though it's unlimited at a lower temperature. Only thresholds tell the two apart, so it may still rise in step with the dose.", "rev-vdW-DF2": 0.0, "r²SCAN+rVV10": 0.0, "optB88-vdW": 0.0, "RPBE": 0.0}, {"member": "SiH3CH3", "note": "Any metal from the precursor by itself grows at this compound face's rates, though it would soon cover the face, so such growth may be false. Growth counts as self-limited at 425 to 600 °C in optB88-vdW, though it's unlimited at a lower temperature. Only thresholds tell the two apart, so it may still rise in step with the dose.", "rev-vdW-DF2": 0.0, "r²SCAN+rVV10": 0.0, "optB88-vdW": 0.0, "RPBE": 0.0}, {"member": "SiH3Cl", "note": "Any metal from the precursor by itself grows at this compound face's rates, though it would soon cover the face, so such growth may be false. Growth counts as self-limited at 425 to 600 °C in optB88-vdW, though it's unlimited at a lower temperature. Only thresholds tell the two apart, so it may still rise in step with the dose.", "rev-vdW-DF2": 0.0, "r²SCAN+rVV10": 0.0, "optB88-vdW": 0.0, "RPBE": 0.0}, {"member": "SiH3N(CH3)2", "note": "Any metal from the precursor by itself grows at this compound face's rates, though it would soon cover the face, so such growth may be false. Growth counts as self-limited at 425 to 600 °C in optB88-vdW, though it's unlimited at a lower temperature. Only thresholds tell the two apart, so it may still rise in step with the dose.", "rev-vdW-DF2": 0.0, "r²SCAN+rVV10": 0.0, "optB88-vdW": 0.0, "RPBE": 0.0}, {"member": "SiH4", "note": "Any metal from the precursor by itself grows at this compound face's rates, though it would soon cover the face, so such growth may be false. Growth counts as self-limited at 425 to 600 °C in optB88-vdW, though it's unlimited at a lower temperature. Only thresholds tell the two apart, so it may still rise in step with the dose.", "rev-vdW-DF2": 0.0, "r²SCAN+rVV10": 0.0, "optB88-vdW": 0.0, "RPBE": 0.0}, {"member": "SiH4 and then H2", "note": "Any metal from the precursor by itself grows at this compound face's rates, though it would soon cover the face, so such growth may be false. Growth counts as self-limited at 425 to 625 °C in optB88-vdW, though it's unlimited at a lower temperature. Only thresholds tell the two apart, so it may still rise in step with the dose.", "rev-vdW-DF2": 0.0, "r²SCAN+rVV10": 0.0, "optB88-vdW": 0.0, "RPBE": 0.0}, {"member": "SiHCl3 and then H2", "note": "Any metal from the precursor by itself grows at this compound face's rates, though it would soon cover the face, so such growth may be false. Growth counts as self-limited at 425 to 575 °C in optB88-vdW, though it's unlimited at a lower temperature. Only thresholds tell the two apart, so it may still rise in step with the dose.", "rev-vdW-DF2": 0.0, "r²SCAN+rVV10": 0.0, "optB88-vdW": 0.0, "RPBE": 0.0}], "agreement": {"margin": 25.0, "all methods but RPBE": {"on_each_member's_sign": {"agree": 0, "disagree": 0, "too_close_to_tell": 12}, "on_each_pair's_order": {"agree": 0, "disagree": 0, "too_close_to_tell": 66}}, "all methods": {"on_each_member's_sign": {"agree": 0, "disagree": 0, "too_close_to_tell": 12}, "on_each_pair's_order": {"agree": 0, "disagree": 0, "too_close_to_tell": 66}}, "r²SCAN+rVV10 against rev-vdW-DF2": {"on_each_member's_sign": {"agree": 0, "disagree": 0, "too_close_to_tell": 12}, "on_each_pair's_order": {"agree": 0, "disagree": 0, "too_close_to_tell": 66}, "mean_difference": 0.0, "mean_absolute_difference_as_percent_of_the_mean_size": null, "mean_absolute_difference_in_changes_between_members_as_percent_of_their_mean_size": null}, "optB88-vdW against rev-vdW-DF2": {"on_each_member's_sign": {"agree": 0, "disagree": 0, "too_close_to_tell": 12}, "on_each_pair's_order": {"agree": 0, "disagree": 0, "too_close_to_tell": 66}, "mean_difference": 0.0, "mean_absolute_difference_as_percent_of_the_mean_size": null, "mean_absolute_difference_in_changes_between_members_as_percent_of_their_mean_size": null}, "RPBE against rev-vdW-DF2": {"on_each_member's_sign": {"agree": 0, "disagree": 0, "too_close_to_tell": 12}, "on_each_pair's_order": {"agree": 0, "disagree": 0, "too_close_to_tell": 66}, "mean_difference": 0.0, "mean_absolute_difference_as_percent_of_the_mean_size": null, "mean_absolute_difference_in_changes_between_members_as_percent_of_their_mean_size": null}}}]}